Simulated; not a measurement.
{"property": "nucleation of a metal on a surface: a small cluster, flat against heaped", "metal": "Au", "atoms": 6, "substrate": "Ta(110)", "series": ["Au clusters on Ta(110), by the number of atoms", "Clusters of 6 atoms on Ta(110), by the metal", "Clusters of 6 Au atoms, by the substrate"], "slab": "The slab was cut from the bulk crystal, and its lowest 48 atoms are held. Its cell has 96 atoms.", "method": "Plane-wave PAW DFT, with a dipole correction, a 3×3 k-mesh and 0.15 eV of Gaussian smearing, from which the energies are extrapolated to none. r²SCAN+rVV10 (cutoff 450 eV) chose the structures. RPBE (420 eV) and PBEsol (420 eV) relaxed those again wherever they give a value, with no wider search. Each of these has its own lattice constant. In the DFT code each final energy had a search for lower electronic states with collinear spins, which doesn't try every magnetic order. There is no spin–orbit, zero-point or thermal term, and no vibrations were calculated. The free atom is in each method's lowest state, which needn't be the real atom's.", "search": "The learned potentials PET-MAD-S v1.6.0 and PET-OMat-S v1.0.0 (with D3) relaxed 200 random, grown and altered starts, and any that split or came within 4.3 Å of its periodic image was dropped. r²SCAN+rVV10 at 450 eV on a 2×2 k-mesh shifted off Γ began to relax 21 of their low structures, and went on with 7, of which 3 had the full settings. A potential also chose some of the relaxations' steps, but every structure here ends on DFT's own forces (at most 0.06 eV/Å, or 0.08 in the other relaxed methods).", "definitions": "A cluster is heaped if an atom sits on top of others, or stands over 1.2 Å above one and clearly further from the slab, so an upright one counts. Any other is called flat, and can be tilted, puckered or even three-dimensional. Either may be a saddle. One under which a bond of the slab has parted counts apart, as reacted. Reactions, alloying and defects weren't searched for. But for their difference, the energies are of the lower of flat and heaped, and a positive binding is a gain.", "known_errors": "This method missed our own marks against measurements. In r²SCAN+rVV10, dimers' binding on metals had a median error of 47% (0.09 eV; always guessing the measured median gives 34%), too strong in 6 of 14, with the right sign in 10 of 11 changes over 0.1 eV. Lone atoms' binding, nearly all on metals, had a median error of 26% (0.53 eV; always guessing the measured median gives 15%), too strong in 21 of 26, with the right sign in 48 of 62 changes over 0.1 eV. Whether the flat cluster of six is the lower gave the observed wetting in 50 of 59 pairs, and wrongly said 'wets' in 9 and 'does not wet' in 0, while guessing that metals alone are wetted gets 50. No nitride, silica or passivated face was among these. A search of twice the effort from another seed, on 25 random pairs of this sort, ended over 0.1 eV lower for 8 of 129 structures and as much higher for 1 (by at most 1.2 eV, or 11% of that one's binding against free atoms). It found 6 forms that the first hadn't, and missed 3. With a denser mesh (and a metal one layer thicker) or a wider sheet, the binding per atom of 12 clusters of four against free atoms moved by at most 0.09 eV (2%). Heaped less flat moved by at most 0.11 eV (10% of its mean size), but for one case whose new search missed the lowest heap, by 2.0 eV.", "energies_eV": {"heaped less flat, for the whole cluster (positive if flat is lower)": {"r²SCAN+rVV10": 1.7, "RPBE": 1.48, "PBEsol": 1.61}, "binding per atom, against lone adatoms": {"r²SCAN+rVV10": -0.02, "RPBE": -0.1, "PBEsol": 0.02}, "binding of the last atom, against a lone adatom": {"r²SCAN+rVV10": -0.03, "RPBE": -0.14, "PBEsol": 0.02}, "energy per atom over the bulk metal": {"r²SCAN+rVV10": -0.92, "RPBE": -1.12, "PBEsol": -0.87}, "binding per atom, against free atoms": {"r²SCAN+rVV10": 4.74, "RPBE": 3.58, "PBEsol": 4.6}, "binding against two clusters, of 4 and 2 atoms": {"r²SCAN+rVV10": 0.03, "RPBE": -0.12, "PBEsol": 0.1}, "binding against two clusters, of 3 and 3 atoms": {"r²SCAN+rVV10": 0.05, "RPBE": -0.11, "PBEsol": 0.12}}, "agreement_on_the_sign": {"heaped less flat, for the whole cluster (positive if flat is lower)": "all 3 methods agree", "binding per atom, against lone adatoms": "too close to tell, as a value is within 0.04 eV of zero"}, "structures_in_r²SCAN+rVV10": {"surface_cell_ang": [[11.41, -8.07], [7.61, 10.76]], "flat": {"shape": "a line", "raised_atoms": 0, "distances_between_neighbours_ang": [2.84, 2.85, 2.85, 2.93, 2.93], "each_atom's_nearest_in_the_slab_ang": ["Ta 2.68, Ta 2.68, Ta 2.97, Ta 3.06", "Ta 2.71, Ta 2.72, Ta 3.03, Ta 3.04", "Ta 2.71, Ta 2.72, Ta 3.03, Ta 3.04", "Ta 2.70, Ta 2.72, Ta 3.03, Ta 3.06", "Ta 2.68, Ta 2.68, Ta 2.97, Ta 3.06", "Ta 2.70, Ta 2.72, Ta 3.03, Ta 3.06"], "heights_over_the_clean_slab's_highest_atom_but_H_ang": [2.03, 2.08, 2.08, 2.08, 2.03, 2.08], "largest_move_of_a_slab_atom_but_H_ang": 0.2, "bader_charge_e": -4.0, "atoms'_Hirshfeld_moments_muB": [0.0, 0.0, 0.0, 0.0, 0.0, 0.0], "moment_of_the_cell_muB": 0.0, "work_function_eV": 4.47, "binding_within_the_cluster_lifted_off_and_frozen_eV": 7.4, "binding_of_that_frozen_cluster_to_the_slab_eV": 21.05, "distance_to_its_periodic_image_ang": 5.4, "atoms_from_its_middle_ang": ["Au 7.20 -0.03 -0.04", "Au 1.42 0.00 0.02", "Au -1.42 0.00 0.02", "Au -4.27 0.01 0.02", "Au -7.20 0.03 -0.04", "Au 4.27 -0.01 0.02"], "nearest_slab_atoms_ang": ["Ta -6.06 1.43 -2.02", "Ta 6.06 -1.43 -2.01", "Ta 8.16 1.45 -2.05", "Ta -8.15 -1.45 -2.05", "Ta 3.18 -1.44 -2.00", "Ta -3.18 1.44 -2.00", "Ta -0.32 1.44 -2.00", "Ta 0.32 -1.44 -2.00", "Ta 2.54 1.43 -2.00", "Ta -2.54 -1.43 -2.00", "Ta -5.36 -1.43 -2.01", "Ta 5.36 1.43 -2.01", "Ta -8.99 1.33 -2.02", "Ta 8.99 -1.33 -2.02"]}, "heaped": {"shape": "three-dimensional", "raised_atoms": 1, "distances_between_neighbours_ang": [2.71, 2.72, 2.76, 2.99, 3.03, 3.04, 3.08, 3.14], "each_atom's_nearest_in_the_slab_ang": ["Ta 2.67, Ta 2.71, Ta 2.96", "Ta 2.67, Ta 2.71, Ta 2.98", "Ta 2.72, Ta 2.73, Ta 3.00", "Ta 2.71, Ta 2.72, Ta 2.85", "Ta 2.68, Ta 2.69, Ta 2.91", "Ta 4.03"], "heights_over_the_clean_slab's_highest_atom_but_H_ang": [2.11, 2.09, 2.16, 2.12, 2.07, 4.07], "largest_move_of_a_slab_atom_but_H_ang": 0.16, "bader_charge_e": -3.46, "atoms'_Hirshfeld_moments_muB": [0.0, 0.0, 0.0, 0.0, 0.0, 0.0], "moment_of_the_cell_muB": 0.0, "work_function_eV": 4.72, "binding_within_the_cluster_lifted_off_and_frozen_eV": 8.66, "binding_of_that_frozen_cluster_to_the_slab_eV": 18.09, "distance_to_its_periodic_image_ang": 6.8, "atoms_from_its_middle_ang": ["Au -1.64 -0.68 -0.33", "Au 0.43 2.21 -0.34", "Au 1.50 -0.67 -0.28", "Au -2.61 2.19 -0.32", "Au 2.48 -3.50 -0.37", "Au -0.15 0.44 1.64"], "nearest_slab_atoms_ang": ["Ta -2.45 -2.11 -2.43", "Ta 1.49 3.48 -2.44", "Ta 1.37 -4.80 -2.42", "Ta 3.31 -1.87 -2.34", "Ta -1.37 3.45 -2.38", "Ta -0.46 0.65 -2.38", "Ta -3.39 0.59 -2.37", "Ta 2.40 0.80 -2.38", "Ta 0.41 -2.10 -2.34", "Ta -4.27 3.33 -2.33", "Ta 4.26 -4.65 -2.36"]}}, "lone_adatom": {"binding_against_the_free_atom_eV": {"r²SCAN+rVV10": 4.76, "RPBE": 3.68, "PBEsol": 4.58}, "in_r²SCAN+rVV10": {"each_atom's_nearest_in_the_slab_ang": ["Ta 2.67, Ta 2.67, Ta 3.01, Ta 3.03"], "heights_over_the_clean_slab's_highest_atom_but_H_ang": [2.02], "largest_move_of_a_slab_atom_but_H_ang": 0.12, "bader_charge_e": -0.73, "atoms'_Hirshfeld_moments_muB": [0.0], "moment_of_the_cell_muB": 0.0, "work_function_eV": 4.85}}, "free_atom's_unpaired_electrons": {"r²SCAN+rVV10": 1.0, "RPBE": 1.0, "PBEsol": 1.0}, "bulk_metal_cohesive_energy_eV": {"r²SCAN+rVV10": 3.82, "RPBE": 2.46, "PBEsol": 3.73}, "clean_slab_in_r²SCAN+rVV10": {"work_function_eV": 4.99}, "other_runs": "Those of the lone adatom, the clean slab and the other references are in this pair's record of two atoms, and each smaller cluster's in its own.", "run_times": ["search for a cluster's structures on the learned potential PET-MAD-S v1.6.0 (102 atoms): 360 s on 8 vCPUs (AMD EPYC).", "search for a cluster's structures on the learned potential PET-OMat-S v1.0.0 (102 atoms): 156 s on 8 vCPUs (AMD EPYC).", "r²SCAN+rVV10 points of a first look at a cluster (first steps chosen on PET-MAD-S v1.6.0, corrected to them), in the DFT code, 12 runs (102 atoms): 337 to 1,010 s each on 8 vCPUs (AMD EPYC, Intel Xeon).", "r²SCAN+rVV10 points of a first look at a cluster (first steps chosen on PET-OMat-S v1.0.0, corrected to them), in the DFT code, 9 runs (102 atoms): 332 to 575 s each on 8 vCPUs (AMD EPYC, Intel Xeon).", "r²SCAN+rVV10 points that relax a cluster (first steps chosen on PET-MAD-S v1.6.0, corrected to them), in the DFT code, 3 runs (102 atoms): 245 to 672 s each on 8 vCPUs (AMD EPYC).", "r²SCAN+rVV10 points that relax a cluster, with the search for lower states (first steps chosen on PET-OMat-S v1.0.0, corrected to them), in the DFT code, 2 runs (102 atoms): 978 to 1,063 s each on 32 vCPUs (AMD EPYC).", "r²SCAN+rVV10 points that relax a cluster, with the search for lower states (first steps chosen on PET-MAD-S v1.6.0, corrected to them), in the DFT code (102 atoms): 1,191 s on 32 vCPUs (AMD EPYC).", "RPBE points that relax a cluster, with the search for lower states (first steps chosen on PET-OMat-S v1.0.0, corrected to them), in the DFT code (102 atoms): 429 s on 32 vCPUs (AMD EPYC).", "PBEsol points that relax a cluster, with the search for lower states (first steps chosen on PET-OMat-S v1.0.0, corrected to them), in the DFT code (102 atoms): 841 s on 32 vCPUs (Intel Xeon).", "r²SCAN+rVV10 single points of a cluster lifted off its slab, with the search for lower states, in the DFT code, 2 runs (6 atoms): 189 to 338 s each on 8 vCPUs (Intel Xeon).", "RPBE points that relax a cluster, with the search for lower states (first steps chosen on PET-MAD-S v1.6.0, corrected to them), in the DFT code (102 atoms): 441 s on 32 vCPUs (AMD EPYC).", "PBEsol points that relax a cluster, with the search for lower states (first steps chosen on PET-MAD-S v1.6.0, corrected to them), in the DFT code (102 atoms): 377 s on 32 vCPUs (AMD EPYC)."]}